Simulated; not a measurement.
{"formula": "Ba3Cr2H12", "space_group": "P-3m1", "property": "altermagnetism and spin splitting", "method": {"name": "r²SCAN", "program": "dft", "known_error": "Its classing of a given order agreed with a second analysis for all 137 antiferromagnets in our tests, so it is as sure as the calculated order and structure."}, "notes": ["These values belong to the calculated collinear order, which may well not be the real one, and another order would have others.", "The remaining notes are on the crystal's structure and ground state.", "r²SCAN can choose the wrong magnetic order, or give one to a crystal that really has none."], "caution": "The crystal's structure or ground state is in some doubt; see the notes after the results.", "values": {"is_altermagnet": false, "largest_spin_moment_within_a_sphere_μB": 2.08}, "structure": {"cell": {"a": 5.447, "c": 9.171}, "sites": [["Ba", "1a", 0, 0, 0], ["Ba", "2d", "1/3", "2/3", 0.3636], ["Cr", "2d", "1/3", "2/3", 0.7588], ["H", "6i", 0.1877, 0.8123, 0.6435], ["H", "6i", 0.4859, 0.5141, 0.8611]], "relaxed_in": "r²SCAN", "starting_structure": "a guess, made by putting other elements into another crystal's structure, and relaxing or resizing it with learned potentials"}, "ground_state": {"method": "r²SCAN", "program": "dft", "energy_above_hull_meV_per_atom": 11, "magnetic_order": "antiferromagnetic"}, "notes_on_the_results": {"notes": ["In the calculated order, spins are parallel out to 5.45 Å, and opposed in all of the Cr–Cr pairs at 5.69 Å and in none at 7.69 Å. The real crystal's pattern can be another.", "It isn't an altermagnet, since a translation takes one spin's atoms to the other's, which makes the two spins' bands the same at every k-point. None of the orders that were searched is one.", "The remaining notes are on the crystal's structure and ground state.", "Without a U, the gap in r²SCAN of a compound with moments on an open d shell can be several times too narrow."]}}